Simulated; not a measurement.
{"series": "Local modes of C_O–La_Zr(0) across hosts", "what_changes": "the host", "about": "These values are gathered from the members' own records, and the series may have further members that aren't given here. A pair of members is compared in the methods that have both. The methods disagree on it if two put it in opposite orders, each by more than any stated margin, and it's otherwise too close to tell if one is within that margin. Signs are counted likewise. A percentage is null where the mean size is within the margin. Agreement between methods doesn't show that they're right.", "quantities": [{"quantity": "the harmonic wavenumber of the highest local vibrational mode of the defect's light atoms and their neighbours, in cm⁻¹", "methods_and_checks": ["Plane-wave PAW DFT in VASP, by finite displacements, in cells of 64 to 224 sites. Each method relaxes the defect itself, on one fixed lattice. A mode counts as local only outside the host's phonon bands, so a defect with none may still vibrate faster than one whose mode lies in a gap between them. Another method's value is for the mode that is highest in r²SCAN, though it may not be that method's own highest. It's r²SCAN's value times their ratio, which may be from a smaller cell or fewer k-points. A small v is a vacancy. For modes of heavier atoms, r²SCAN passed a check against 45 measured lines in semiconductors, with none in an oxide. It found no mode for one. Its harmonic values of the rest were 2.0% off on average and 9% at worst, and its changes between defects in one host were 8% off, with the right sign in 269 of the 270 that were over 3%. HSE06 was about 2% off, and PBEsol and RPBE 3 to 4% too low."], "members": [{"member": "Hf₀.₅Zr₀.₅O₂ in hafnia's polar orthorhombic form, with Hf and Zr in alternate (001) planes", "note": "In r²SCAN it lies 19% above the host's phonon bands. The light atom with the largest share is C (61%), which is nearest to O at 1.44 Å and Hf at 2.17 Å.", "r²SCAN": 934.0, "HSE06": 985.0, "PBEsol": 957.0, "RPBE": 923.0}, {"member": "monoclinic ZrO₂", "note": "In r²SCAN it lies 30% above the host's phonon bands. The light atom with the largest share is C (57%), which is nearest to O at 1.39 Å and Zr at 2.14 Å.", "r²SCAN": 1051.0, "HSE06": 1106.0, "PBEsol": 1063.0, "RPBE": 1036.0}], "agreement": {"margin": 10.0, "all methods": {"on_each_member's_sign": {"agree": 2, "disagree": 0}, "on_each_pair's_order": {"agree": 1, "disagree": 0}}, "HSE06 against r²SCAN": {"on_each_member's_sign": {"agree": 2, "disagree": 0}, "on_each_pair's_order": {"agree": 1, "disagree": 0}, "mean_difference": 53.0, "mean_absolute_difference_as_percent_of_the_mean_size": 5.3, "mean_absolute_difference_in_changes_between_members_as_percent_of_their_mean_size": 3.4}, "PBEsol against r²SCAN": {"on_each_member's_sign": {"agree": 2, "disagree": 0}, "on_each_pair's_order": {"agree": 1, "disagree": 0}, "mean_difference": 17.5, "mean_absolute_difference_as_percent_of_the_mean_size": 1.8, "mean_absolute_difference_in_changes_between_members_as_percent_of_their_mean_size": 9.4}, "RPBE against r²SCAN": {"on_each_member's_sign": {"agree": 2, "disagree": 0}, "on_each_pair's_order": {"agree": 1, "disagree": 0}, "mean_difference": -13.0, "mean_absolute_difference_as_percent_of_the_mean_size": 1.3, "mean_absolute_difference_in_changes_between_members_as_percent_of_their_mean_size": 3.4}}}]}